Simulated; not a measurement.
{"property": "segregation of a dopant, solute or vacancy to a planar fault", "host": "Cu", "host_structure": "fcc", "fault": "top of the slip by 1/6[1 1 -2] on (1 1 1)", "guest": "Ga on a site of Cu", "series": ["Guests on sites of Cu at the top of the slip by 1/6[1 1 -2] on (1 1 1) in fcc Cu"], "definition": "A segregation energy is that of the cell with the guest at a site, less that with it at the reference, 11.4 Å from the fault's middle. A negative one means that the fault binds the guest. The crystal has slipped by 0.53 of the vector, where its energy is highest, so a negative one lowers the barrier to slip.", "method": "r²SCAN, with plane waves and PAW, in a fixed periodic cell of 132 sites, in which the faults lie 23 Å apart and the guest 8.8 Å from its images. The learned potential PET-MAD, which knows no charge, relaxed 15 starts, with the guest or its neighbours pushed off each site. r²SCAN relaxed every atom, from each ideal site, keeping each start's symmetry, with each atomic plane's centre held sideways. The plane waves faded out smoothly about a cutoff of 450 eV, with Gaussian smearing of 0.2 eV, and energies are taken to zero width. It was relaxed on 4×4×1 k-points, and its energy is on 7×7×2. The DFT code's search for lower electronic states ran on each final structure, on the coarser mesh, and included magnetic ones. PBEsol and RPBE repeated the main sites as single points on r²SCAN's structures, at 360 and 360 eV. The structures were scaled by 0.997 for PBEsol and 1.027 for RPBE, which brings the pure host to that functional's own volume. There is no spin–orbit coupling, and no vibration or temperature. Neighbours are listed out to 3.08 Å, or to 1.22 times the nearest one's distance if that is more.", "known_errors": "These segregation energies haven't been checked against measurements. Wider or longer cells, or denser k-meshes, moved the energies of ten substitutional solutes in nonmagnetic elemental metals by 0.005 eV (5%) on average, and at most by 0.02. Larger cells weren't tried in compounds. A search with three times the starts and no symmetry changed one of 13 cases drawn at random, none of them an interstitial, by over 0.01 eV. That was Ni in TiN, by 0.06, which can leave its site in several directions. A metal's expansion is an estimate, corrected by the finer mesh's stress and a guessed stiffness, and can differ by 0.05 Å from its relaxed structure's.", "segregation_energy_on_the_site_nearest_the_fault's_middle_eV": {"r2SCAN": -0.051, "PBEsol": -0.058, "RPBE": -0.043}, "agreement": "The methods agree on the sign. They span 0.015, or 30% of their mean size.", "sites": [{"height_ang": -1.06, "segregation_energy_eV": {"r2SCAN": -0.051, "PBEsol": -0.058, "RPBE": -0.043}, "r2SCAN": {"without_the_guest": {"neighbours_ang": "2 Cu at 2.471, 9 Cu at 2.529, 1 Cu at 3.018, 1 Cu at 3.081", "bader_charge_e": 0.0}, "neighbours_ang": "2 Cu at 2.490, 2 Cu at 2.541, 4 Cu at 2.548, 3 Cu at 2.553, 1 Cu at 3.029", "move_off_the_site_ang": 0.0, "bader_charge_e": 0.26, "segregation_on_the_coarser_mesh_eV": -0.056}}, {"height_ang": -3.13, "segregation_energy_eV": {"r2SCAN": -0.01, "PBEsol": -0.013, "RPBE": -0.007}, "r2SCAN": {"without_the_guest": {"neighbours_ang": "12 Cu at 2.529", "bader_charge_e": 0.0}, "neighbours_ang": "6 Cu at 2.546, 6 Cu at 2.553", "move_off_the_site_ang": 0.01, "bader_charge_e": 0.27, "segregation_on_the_coarser_mesh_eV": -0.023}}, {"height_ang": -5.19, "segregation_energy_eV": {"r2SCAN": 0.0}, "r2SCAN": {"without_the_guest": {"neighbours_ang": "12 Cu at 2.528", "bader_charge_e": 0.0}, "neighbours_ang": "6 Cu at 2.545, 6 Cu at 2.552", "move_off_the_site_ang": 0.0, "bader_charge_e": 0.27, "segregation_on_the_coarser_mesh_eV": -0.01}}, {"height_ang": -9.32, "segregation_energy_eV": {"r2SCAN": 0.0}, "r2SCAN": {"without_the_guest": {"neighbours_ang": "12 Cu at 2.528", "bader_charge_e": 0.0}, "neighbours_ang": "6 Cu at 2.545, 6 Cu at 2.552", "move_off_the_site_ang": 0.0, "bader_charge_e": 0.27, "segregation_on_the_coarser_mesh_eV": -0.003}}, {"height_ang": -11.39, "role": "the reference", "stands_at_eV": 0.0, "r2SCAN": {"without_the_guest": {"neighbours_ang": "12 Cu at 2.528", "bader_charge_e": 0.0}, "neighbours_ang": "6 Cu at 2.545, 6 Cu at 2.552", "move_off_the_site_ang": 0.0, "bader_charge_e": 0.27}}], "change_in_the_fault's_energy_for_each_percent_of_those_sites_mJ_per_m2": {"about": "It's an estimate for dilute guests spread at random, with no segregation. One part sums the energies on the 6 atomic planes of Cu nearest the fault, and is uncertain by about 0.9, from the reference alone. The other is from the fault's own stress, as each per cent changes the lattice by +0.083%, taken as alike along all axes.", "r2SCAN": -2.9, "its_parts": {"from_the_sites": -3.5, "from_the_lattice": 0.7}}, "relaxation_volume_at_the_reference_from_the_cell's_pressure_r2SCAN_ang3": 2.8, "clean_fault_r2SCAN": {"energy_mJ_per_m2": 187, "expansion_along_the_normal_ang": 0.06, "volume_for_each_site_ang3": 11.46}, "perfect_crystal_r2SCAN": {"space_group": "Fm-3m (225)", "unstrained_cell_to_which_the_indices_refer": {"a_ang": 3.576, "b_ang": 3.576, "c_ang": 3.576, "alpha": 90.0, "beta": 90.0, "gamma": 90.0}, "bulk_modulus_at_fixed_shape_and_sites_GPa": 162}, "structures_r2SCAN": {"about": "The atoms are those nearest the guest, in Å from it, with z along the fault's normal.", "cell_ang": [[7.585, -4.379, 0.0], [0.0, 8.759, 0.0], [-0.594, -0.343, 22.775]], "at_a_height_of_-1.06_ang": ["Ga 0.000 0.000 0.000", "Cu -0.594 1.127 2.140", "Cu 0.679 -1.078 2.140", "Cu 1.273 -2.199 -0.003", "Cu -1.268 2.202 -0.003", "Cu -1.272 -2.205 -0.004", "Cu -2.546 0.001 -0.004", "Cu 1.278 2.206 -0.001", "Cu 2.550 0.004 -0.001", "Cu -1.272 -0.734 -2.087", "Cu 0.003 1.472 -2.088", "Cu 1.277 -0.733 -2.088", "Cu -1.864 -1.076 2.132", "Cu 1.946 1.123 2.136", "Cu 0.003 -2.923 -2.079", "Cu -2.530 1.464 -2.079", "Cu 2.535 1.463 -2.077", "Cu -0.594 -3.265 2.125", "Cu -3.125 1.118 2.125", "Cu 3.206 -1.073 2.128", "Cu 0.674 3.313 2.128", "Cu -0.591 -0.341 4.197", "Cu -1.858 3.309 2.126", "Cu 1.937 -3.263 2.126", "Cu -3.789 -2.187 -0.004", "Cu 0.004 -4.379 -0.003", "Cu -3.791 2.193 -0.003", "Cu -1.262 3.654 -2.074", "Cu 2.533 -2.920 -2.074", "Cu 3.799 -0.730 -2.074"], "at_the_reference": ["Ga 0.000 0.000 0.000", "Cu 1.273 2.204 0.000", "Cu 2.545 0.000 0.000", "Cu -1.273 -2.204 0.000", "Cu -2.545 0.000 0.000", "Cu 1.273 -2.204 0.000", "Cu -1.273 2.204 0.000", "Cu -1.273 -0.735 -2.086", "Cu -1.274 0.735 2.086", "Cu 0.000 1.471 -2.086", "Cu 0.000 -1.471 2.086", "Cu 1.274 -0.735 -2.086", "Cu 1.273 0.735 2.086", "Cu -2.532 -1.462 2.076", "Cu 2.532 1.462 -2.076", "Cu 2.532 -1.462 2.076", "Cu 0.000 -2.924 -2.076", "Cu 0.000 2.924 2.076", "Cu -2.532 1.462 -2.076", "Cu 3.793 2.190 0.000", "Cu 0.000 4.379 0.000", "Cu 3.793 -2.190 0.000", "Cu 3.796 -0.731 -2.071", "Cu -2.531 2.921 2.071", "Cu -1.264 3.653 -2.071", "Cu -1.264 -3.653 2.071", "Cu 1.264 3.653 -2.071", "Cu 1.264 -3.653 2.071", "Cu 2.531 -2.921 -2.071", "Cu -3.796 0.731 2.071"]}, "run_times": ["r²SCAN relaxation of the perfect crystal, in the DFT code (1 atoms): 12 s on 8 vCPUs (AMD EPYC).", "r²SCAN single points of the perfect crystal, in the DFT code (11 atoms): 170 s on 8 vCPUs (AMD EPYC).", "r²SCAN relaxations and single points along a slip, in the DFT code, 2 runs (11 atoms): 108 to 1,056 s each on 16 vCPUs (AMD EPYC).", "a search of a guest's sites and forms on the learned potential PET-MAD (132 atoms): 43 s on 16 vCPUs (Intel Xeon).", "r²SCAN runs of the wide cell without a guest, in the DFT code, 2 runs (132 atoms): 147 to 477 s each on 16 vCPUs (AMD EPYC).", "r²SCAN relaxation and single point of a guest at one site, in the DFT code, 5 runs (132 atoms): 945 to 1,118 s each on 16 vCPUs (AMD EPYC).", "PBEsol search for the perfect crystal's volume, in the DFT code (1 atoms): 4 s on 8 vCPUs (AMD EPYC).", "PBEsol single points on r²SCAN's structures, in the DFT code, 3 runs (132 atoms): 397 to 455 s each on 16 vCPUs (AMD EPYC).", "RPBE search for the perfect crystal's volume, in the DFT code (1 atoms): 6 s on 8 vCPUs (AMD EPYC).", "RPBE single points on r²SCAN's structures, in the DFT code, 3 runs (132 atoms): 271 to 477 s each on 16 vCPUs (AMD EPYC)."]}